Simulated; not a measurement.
{"material": "P4₂/nmc ZrO₂(001) on Pm-3m ScF₃(100)", "family": "junctions of semiconductors and insulators", "design": {"substrate": "ScF3", "film": "ZrO2 P4_2/nmc", "fit": 1}, "method": "One abrupt interface between two stoichiometric slabs in vacuum, at 0 K, with the film strained to the substrate. Indices are on the axes of each space group's standard setting. Each crystal was relaxed beforehand in r²SCAN+rVV10 in VASP. The learned potential PET-MAD ranked its faces and endings, and with D3 chose the arrangement, and but for magnetic metals and some other magnets set the film's thinning and inner displacements and each slab's far face, which DFT holds as they are. r²SCAN+rVV10 in our DFT code (PAW, 480 eV, dipole correction) relaxed up to 6 Å on each side of the interface, and the same atoms of each slab alone, for up to three pairs of endings. The values are those of the pair with the highest work of separation less the cost of its two cuts, which is the potential's less what the bare slabs gain in DFT. Band edges are those of the unstrained bulk crystals in HSE06, plus any spin–orbit shift from r²SCAN in VASP, lined up by the atoms' potentials in each slab's middle, and followed to the interface along any field there.", "check_against_measurements": {"summary": "The valence offsets were compared with published measurements on 103 pairs, whatever face was measured, and the conduction offsets on 40, many of them derived from measured gaps. They were 0.91 and 0.93 eV off (root mean square). Half of the valence offsets were within 0.38 eV, but 19 missed by over 1 eV, and the worst by 3.9 eV. Sorted afterwards, those with a face that is said to be made neutral by a partly filled plane, or with a warning of a field, did no better than predicting no change, and those with a gap of over 6 eV were about 1.2 eV off. The work and the dipole are unchecked. About a fifth of the library was added after this comparison: most of its magnets, ordered alloys and semimetals, every crystal of over 24 atoms, and those with Pr, Nd or a noble gas.", "properties": {"valence offset": {"bar": "missed, with a mean error in a change of 0.92 eV, against a bar of 0.35 and 1.76 for predicting no change", "least_change_taken_as_resolved": "0.95 eV"}, "conduction offset": {"bar": "missed, with a mean error in a change of 0.70 eV, against a bar of 0.35 and 1.42 for predicting no change", "least_change_taken_as_resolved": "0.95 eV"}}}, "warnings": ["Nothing tests how far the two crystals would react in time, or whether this interface could be grown. Other faces, endings or oxygen contents can give very different values."], "caution": "Some of these results are doubtful; see the notes after them.", "substrate": {"formula": "ScF3", "space_group": "Pm-3m", "lattice_lengths_A": [4.032, 4.032, 4.032], "face": "(100)", "cells_in_the_ending": 2, "outer_planes_before_relaxing": "F, Sc₂F₄ at 2.0 Å", "on_the_relaxed_bare_face": "each element's outermost atom lies at a depth of 0.0 Å for F and 1.8 Å for Sc", "hse06_gap_eV": 8.79, "r2scan_rvv10_gap_without_spin_orbit_coupling_eV": 6.98, "spin_orbit_coupling_included": false, "bare_ionisation_energy_eV": 11.95, "bare_electron_affinity_eV": 3.15}, "film": {"formula": "ZrO2", "space_group": "P4_2/nmc", "lattice_lengths_A": [3.596, 3.596, 5.201], "face": "(001)", "cells_in_the_ending": 1, "outer_planes_before_relaxing": "O, Zr at 1.0 Å, O at 2.1 Å, O at 2.6 Å", "on_the_relaxed_bare_face": "each element's outermost atom lies at a depth of 0.0 Å for O and 0.9 Å for Zr", "note": "The lattice lengths are the unstrained crystal's, and the bare levels the strained film's.", "hse06_gap_eV": 5.69, "r2scan_rvv10_gap_without_spin_orbit_coupling_eV": 4.58, "spin_orbit_coupling_included": true, "bare_ionisation_energy_eV": 8.89, "bare_electron_affinity_eV": 3.19}, "fit": "5 cells of ZrO₂(001) on 4 of ScF₃(100), with [2-10] along [001], in 65.0 Å² and 185 atoms; the film is strained by +0.3% and +0.3% in the plane and +0.1% along its normal", "values": {"valence_offset_eV": 1.71, "conduction_offset_eV": -1.39, "work_of_separation_J_per_m2": 1.47, "shortest_distance_across_A": 2.08, "interface_dipole_eV": -1.35, "alignment": "straddling (type I), with the lower conduction edge in ZrO₂ and the higher valence edge in ZrO₂"}, "standard_errors": {}, "definitions": {"valence_offset_eV": "The film's valence edge less the substrate's.", "conduction_offset_eV": "The film's conduction edge less the substrate's.", "work_of_separation_J_per_m2": "The energy to part the interface into two relaxed slabs, with the film still strained.", "shortest_distance_across_A": "The shortest distance between an atom of the substrate and one of the film.", "interface_dipole_eV": "How far joining raises the film's levels against the substrate's, from where a common vacuum level puts them."}, "search": ["the learned potential PET-MAD, with D3's dispersion, relaxed 32 placings, and has a work of separation of 1.48 J/m² for this one", "ScF₃(100) is made neutral by a partly filled outer plane, and ends, before relaxing and in 2 cells of its face, in F, Sc₂F₄ at 2.0 Å", "ZrO₂ ends, before relaxing and in one cell of its face, in O, Zr at 1.0 Å, O at 2.1 Å, O at 2.6 Å"], "other_endings": [], "bonding": "shortest distance across 2.08 Å (O–Sc, the film's atom first); contacts within 1.17 times their covalent radii and 0.7 Å of both atoms' shortest: O–Sc 4.6 per nm² at 2.08–2.18 Å, Zr–F 4.6 per nm² at 2.08–2.32 Å", "structure": {"cell_A": [[0.0, 8.063, 0.0], [-8.063, 0.0, 0.0], [0.0, 0.0, 51.2]], "symbols": "F Sc F F Sc F F F F Sc F F Sc F F F F Sc F F Sc F F F F Sc F F Sc F F F F Sc F F Sc F F F F Sc F F Sc F F F F Sc F F Sc F F F F Sc F F Sc F F F F Sc F F Sc F F F F Sc F F Sc F F F O Zr O O Zr O O Zr O O Zr O O Zr O O Zr O O Zr O O Zr O O Zr O O Zr O O Zr O O Zr O O Zr O O Zr O O Zr O O Zr O O Zr O O Zr O O Zr O O Zr O O Zr O O Zr O O Zr O O Zr O O Zr O O Zr O O Zr O O Zr O O Zr O O Zr O O Zr O O Zr O O Zr O O Zr O O Zr O", "substrate_atoms": 80, "positions_from_the_learned_potential_A": [[-8.05, 0.03, 6.62], [-0.0, 8.06, 8.45], [-6.1, 4.04, 8.53], [-0.02, 6.0, 8.53], [-0.0, 4.03, 8.75], [-1.97, 4.02, 8.55], [-8.06, 2.06, 8.55], [-0.01, 0.0, 10.64], [-8.06, 4.04, 10.67], [0.0, 0.0, 12.67], [-6.05, 4.03, 12.67], [-0.0, 6.05, 12.67], [0.0, 4.03, 12.67], [-2.02, 4.03, 12.67], [0.0, 2.02, 12.67], [0.0, 0.0, 14.68], [0.0, 4.03, 14.68], [0.0, 0.0, 16.7], [-6.05, 4.03, 16.7], [-0.0, 6.05, 16.7], [0.0, 4.03, 16.7], [-2.02, 4.03, 16.7], [0.0, 2.02, 16.7], [0.0, 0.0, 18.71], [0.0, 4.03, 18.71], [0.0, 0.0, 20.73], [-6.05, 4.03, 20.73], [-0.0, 6.05, 20.73], [0.0, 4.03, 20.73], [-2.02, 4.03, 20.73], [0.0, 2.02, 20.73], [-0.1, 0.06, 22.75], [-0.11, 3.83, 22.73], [-8.04, 7.9, 24.74], [-6.05, 4.01, 24.55], [-0.04, 5.93, 24.46], [-8.05, 3.89, 24.69], [-1.99, 4.06, 24.97], [-7.87, 1.89, 24.95], [-7.64, 4.45, 26.63], [-4.02, 4.06, 6.62], [-4.03, 4.03, 8.45], [-2.07, 0.01, 8.53], [-4.05, 1.97, 8.53], [-4.03, 8.06, 8.75], [-6.0, 8.05, 8.55], [-4.03, 6.1, 8.55], [-4.04, 4.03, 10.64], [-4.03, 0.01, 10.67], [-4.03, 4.03, 12.67], [-2.02, 0.0, 12.67], [-4.03, 2.02, 12.67], [-4.03, 0.0, 12.67], [-6.05, 0.0, 12.67], [-4.03, 6.05, 12.67], [-4.03, 4.03, 14.68], [-4.03, 0.0, 14.68], [-4.03, 4.03, 16.7], [-2.02, 0.0, 16.7], [-4.03, 2.02, 16.7], [-4.03, 0.0, 16.7], [-6.05, 0.0, 16.7], [-4.03, 6.05, 16.7], [-4.03, 4.03, 18.71], [-4.03, 0.0, 18.71], [-4.03, 4.03, 20.73], [-2.02, 0.0, 20.73], [-4.03, 2.02, 20.73], [-4.03, 0.0, 20.73], [-6.05, 0.0, 20.73], [-4.03, 6.05, 20.73], [-3.94, 4.12, 22.73], [-3.94, 0.06, 22.73], [-4.06, 4.16, 24.78], [-1.99, 0.1, 24.99], [-4.02, 2.12, 24.48], [-4.04, 0.15, 24.74], [-6.04, 8.01, 24.6], [-3.97, 6.17, 24.58], [-5.46, 6.07, 26.73], [-6.91, 1.43, 44.58], [-5.3, 2.23, 43.64], [-6.1, 3.84, 42.71], [-6.91, 1.42, 41.97], [-7.74, 3.02, 41.0], [-6.13, 3.83, 40.0], [-6.93, 1.41, 39.39], [-5.32, 2.22, 38.38], [-6.13, 3.83, 37.35], [-6.94, 1.41, 36.82], [-7.74, 3.02, 35.78], [-6.13, 3.83, 34.75], [-6.93, 1.41, 34.22], [-5.32, 2.22, 33.18], [-6.13, 3.85, 32.1], [-6.94, 1.49, 31.51], [-7.56, 3.15, 30.42], [-5.96, 3.93, 29.39], [-6.91, 1.76, 28.55], [-5.0, 2.22, 28.02], [-4.16, 3.59, 26.78], [-3.69, 3.04, 44.58], [-2.07, 3.84, 43.64], [-2.88, 5.46, 42.71], [-3.69, 3.04, 41.97], [-4.52, 4.64, 41.0], [-2.9, 5.44, 40.0], [-3.71, 3.02, 39.39], [-2.1, 3.83, 38.38], [-2.91, 5.44, 37.35], [-3.71, 3.02, 36.82], [-4.52, 4.64, 35.78], [-2.9, 5.44, 34.75], [-3.71, 3.02, 34.22], [-2.1, 3.83, 33.18], [-2.86, 5.44, 32.14], [-3.77, 3.02, 31.67], [-4.48, 4.61, 30.62], [-3.02, 5.58, 29.55], [-3.47, 3.05, 29.17], [-2.3, 4.1, 27.79], [-2.64, 5.9, 27.0], [-5.3, 6.27, 44.58], [-3.69, 7.07, 43.64], [-4.49, 0.62, 42.71], [-5.3, 6.26, 41.97], [-6.13, 7.86, 41.0], [-4.51, 0.6, 40.0], [-5.32, 6.25, 39.39], [-3.71, 7.06, 38.38], [-4.52, 0.6, 37.35], [-5.32, 6.25, 36.82], [-6.13, 7.86, 35.78], [-4.52, 0.6, 34.75], [-5.32, 6.25, 34.22], [-3.71, 7.06, 33.18], [-4.56, 0.59, 32.17], [-5.28, 6.24, 31.66], [-6.09, 7.85, 30.66], [-4.6, 0.79, 29.6], [-5.5, 6.49, 29.12], [-3.81, 7.08, 28.02], [-4.37, 0.61, 26.85], [-2.07, 7.88, 44.58], [-0.46, 0.62, 43.64], [-1.26, 2.23, 42.71], [-2.08, 7.87, 41.97], [-2.91, 1.41, 41.0], [-1.29, 2.22, 40.0], [-2.1, 7.86, 39.39], [-0.49, 0.61, 38.38], [-1.29, 2.22, 37.35], [-2.1, 7.86, 36.82], [-2.91, 1.41, 35.78], [-1.29, 2.22, 34.75], [-2.1, 7.86, 34.22], [-0.49, 0.61, 33.18], [-1.43, 2.16, 32.24], [-2.11, 7.83, 31.59], [-2.82, 1.46, 30.62], [-1.1, 2.15, 29.75], [-2.24, 0.01, 28.91], [-0.64, 0.97, 28.03], [-1.46, 2.44, 27.06], [-0.46, 4.65, 44.58], [-6.91, 5.46, 43.64], [-7.71, 7.07, 42.71], [-0.46, 4.65, 41.97], [-1.29, 6.25, 41.0], [-7.74, 7.05, 40.0], [-0.48, 4.63, 39.39], [-6.94, 5.44, 38.38], [-7.74, 7.05, 37.35], [-0.49, 4.64, 36.82], [-1.29, 6.25, 35.78], [-7.74, 7.05, 34.75], [-0.48, 4.64, 34.22], [-6.94, 5.44, 33.18], [-7.7, 7.07, 32.14], [-0.46, 4.63, 31.56], [-1.3, 6.23, 30.55], [-7.84, 7.3, 29.54], [-0.55, 4.86, 28.94], [-7.14, 6.0, 27.96], [-7.9, 7.51, 26.83]], "relaxed_positions_A": [[-8.05, 0.03, 6.62], [-0.0, 8.06, 8.45], [-6.1, 4.04, 8.53], [-0.02, 6.0, 8.53], [-0.0, 4.03, 8.75], [-1.97, 4.02, 8.55], [-8.06, 2.06, 8.55], [-0.01, 0.0, 10.64], [-8.06, 4.04, 10.67], [0.0, 0.0, 12.67], [-6.05, 4.03, 12.67], [0.0, 6.05, 12.67], [0.0, 4.03, 12.67], [-2.02, 4.03, 12.67], [0.0, 2.02, 12.67], [0.0, 0.0, 14.68], [0.0, 4.03, 14.68], [0.0, 0.0, 16.7], [-6.05, 4.03, 16.7], [0.0, 6.05, 16.7], [0.0, 4.03, 16.7], [-2.02, 4.03, 16.7], [0.0, 2.02, 16.7], [0.0, 0.0, 18.71], [0.0, 4.03, 18.71], [0.0, 0.0, 20.73], [-6.05, 4.03, 20.73], [0.0, 6.05, 20.73], [0.0, 4.03, 20.73], [-2.02, 4.03, 20.73], [0.0, 2.02, 20.73], [-0.09, 0.04, 22.75], [-0.1, 3.82, 22.73], [-8.04, 7.88, 24.74], [-6.05, 4.01, 24.57], [-0.03, 5.92, 24.45], [-8.05, 3.88, 24.69], [-1.99, 4.05, 24.94], [-7.86, 1.88, 24.94], [-7.66, 4.46, 26.62], [-4.02, 4.06, 6.62], [-4.03, 4.03, 8.45], [-2.07, 0.01, 8.53], [-4.05, 1.97, 8.53], [-4.03, 8.06, 8.75], [-6.0, 8.05, 8.55], [-4.03, 6.1, 8.55], [-4.04, 4.03, 10.64], [-4.03, 0.01, 10.67], [-4.03, 4.03, 12.67], [-2.02, 0.0, 12.67], [-4.03, 2.02, 12.67], [-4.03, 0.0, 12.67], [-6.05, 0.0, 12.67], [-4.03, 6.05, 12.67], [-4.03, 4.03, 14.68], [-4.03, 0.0, 14.68], [-4.03, 4.03, 16.7], [-2.02, 0.0, 16.7], [-4.03, 2.02, 16.7], [-4.03, 0.0, 16.7], [-6.05, 0.0, 16.7], [-4.03, 6.05, 16.7], [-4.03, 4.03, 18.71], [-4.03, 0.0, 18.71], [-4.03, 4.03, 20.73], [-2.02, 0.0, 20.73], [-4.03, 2.02, 20.73], [-4.03, 0.0, 20.73], [-6.05, 0.0, 20.73], [-4.03, 6.05, 20.73], [-3.95, 4.12, 22.74], [-3.95, 0.06, 22.73], [-4.06, 4.16, 24.78], [-1.99, 0.1, 24.98], [-4.02, 2.12, 24.48], [-4.03, 0.15, 24.74], [-6.04, 8.01, 24.61], [-3.97, 6.17, 24.58], [-5.46, 6.06, 26.73], [-6.91, 1.43, 44.57], [-5.3, 2.23, 43.63], [-6.1, 3.85, 42.7], [-6.92, 1.43, 41.96], [-7.74, 3.03, 41.0], [-6.13, 3.83, 39.99], [-6.93, 1.41, 39.38], [-5.32, 2.22, 38.38], [-6.13, 3.83, 37.34], [-6.94, 1.41, 36.81], [-7.74, 3.03, 35.78], [-6.13, 3.83, 34.74], [-6.94, 1.41, 34.21], [-5.32, 2.22, 33.17], [-6.13, 3.86, 32.09], [-6.94, 1.5, 31.5], [-7.57, 3.16, 30.42], [-5.97, 3.94, 29.38], [-6.91, 1.76, 28.54], [-4.99, 2.21, 28.01], [-4.15, 3.58, 26.77], [-3.69, 3.04, 44.57], [-2.07, 3.85, 43.63], [-2.88, 5.46, 42.7], [-3.69, 3.04, 41.96], [-4.52, 4.64, 41.0], [-2.9, 5.44, 39.99], [-3.71, 3.02, 39.38], [-2.1, 3.83, 38.38], [-2.91, 5.44, 37.34], [-3.71, 3.03, 36.81], [-4.52, 4.64, 35.78], [-2.9, 5.44, 34.74], [-3.71, 3.03, 34.21], [-2.1, 3.83, 33.17], [-2.86, 5.44, 32.13], [-3.76, 3.02, 31.67], [-4.49, 4.62, 30.62], [-3.03, 5.58, 29.54], [-3.48, 3.05, 29.17], [-2.29, 4.09, 27.81], [-2.63, 5.88, 26.99], [-5.3, 6.27, 44.57], [-3.69, 7.07, 43.63], [-4.49, 0.62, 42.7], [-5.3, 6.26, 41.96], [-6.13, 7.87, 41.0], [-4.51, 0.61, 39.99], [-5.32, 6.25, 39.38], [-3.71, 7.06, 38.38], [-4.52, 0.61, 37.34], [-5.32, 6.25, 36.81], [-6.13, 7.86, 35.78], [-4.52, 0.61, 34.74], [-5.32, 6.25, 34.21], [-3.71, 7.06, 33.17], [-4.56, 0.59, 32.16], [-5.28, 6.25, 31.66], [-6.09, 7.85, 30.66], [-4.6, 0.79, 29.59], [-5.49, 6.49, 29.12], [-3.81, 7.07, 28.02], [-4.35, 0.6, 26.85], [-2.08, 7.88, 44.57], [-0.46, 0.62, 43.63], [-1.26, 2.23, 42.7], [-2.08, 7.88, 41.96], [-2.91, 1.42, 41.0], [-1.29, 2.22, 39.99], [-2.1, 7.86, 39.38], [-0.49, 0.61, 38.38], [-1.29, 2.22, 37.34], [-2.1, 7.86, 36.81], [-2.91, 1.41, 35.78], [-1.29, 2.22, 34.74], [-2.1, 7.86, 34.21], [-0.49, 0.61, 33.17], [-1.42, 2.17, 32.22], [-2.11, 7.83, 31.59], [-2.82, 1.46, 30.61], [-1.12, 2.18, 29.72], [-2.24, 0.01, 28.91], [-0.64, 0.97, 28.02], [-1.45, 2.44, 27.05], [-0.46, 4.66, 44.57], [-6.91, 5.46, 43.63], [-7.72, 7.07, 42.7], [-0.47, 4.65, 41.96], [-1.29, 6.25, 41.0], [-7.74, 7.06, 39.99], [-0.48, 4.64, 39.38], [-6.94, 5.45, 38.38], [-7.74, 7.06, 37.34], [-0.49, 4.64, 36.81], [-1.29, 6.25, 35.78], [-7.74, 7.06, 34.74], [-0.49, 4.64, 34.21], [-6.94, 5.45, 33.17], [-7.7, 7.08, 32.13], [-0.46, 4.64, 31.56], [-1.31, 6.24, 30.55], [-7.84, 7.31, 29.53], [-0.54, 4.86, 28.95], [-7.13, 6.0, 27.96], [-7.91, 7.5, 26.83]], "largest_force_eV_per_A": 0.051}, "notes_on_the_results": {"warnings": ["ScF₃'s bare levels, and so the dipole, are those of its partly filled plane, and may be far from a real surface's. So may the line-up, where the crystals hardly bond.", "The joined cell has rearranged, moving an atom of F in ScF₃ by 2.5 Å and an atom of O in ZrO₂ by 2.0 Å, and another search could end elsewhere.", "The crystals have begun to react or mix, and the values include that. These atoms have lost at least half of their shortest bonds to their own crystal, and are bonded to the other: 1 F of ScF₃ (from Sc to Zr)."]}, "run_times": ["structure search with the learned potential PET-MAD and D3 (185 atoms): 558 s on 16 vCPUs (AMD EPYC).", "r²SCAN+rVV10 potentials and edges of a bulk crystal in our DFT code, 2 runs (4 to 6 atoms): 4 to 6 s each on 16 vCPUs (AMD EPYC).", "HSE06 band edges of a bulk crystal in our DFT code, 2 runs (4 to 6 atoms): 5 to 6 s each on 16 vCPUs (AMD EPYC).", "r²SCAN+rVV10 relaxation of a slab in our DFT code, 3 runs (80 to 185 atoms): 58 to 287 s each on 16 vCPUs (Intel Xeon).", "r²SCAN+rVV10 single point of a slab in our DFT code, 3 runs (80 to 185 atoms): 78 to 219 s each on 16 vCPUs (AMD EPYC, Intel Xeon)."]}